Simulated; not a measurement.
{"material": "Fm-3m Th(100) on Pbam Bi₂Al₄O₉(001)", "family": "metals on semiconductors and insulators", "design": {"substrate": "Bi2Al4O9", "film": "Th", "fit": 1}, "method": "One abrupt interface between two stoichiometric slabs in vacuum, at 0 K, with the film strained to the substrate. Indices are on the axes of each space group's standard setting. Each crystal was relaxed beforehand in r²SCAN+rVV10 in VASP. The learned potential PET-MAD ranked its faces and endings, and with D3 chose the arrangement, and but for magnetic metals and some other magnets set the film's thinning and inner displacements and each slab's far face, which DFT holds as they are. r²SCAN+rVV10 in our DFT code (PAW, 480 eV, dipole correction) relaxed up to 6 Å on each side of the interface, and the same atoms of each slab alone, for up to three pairs of endings. The values are those of the pair with the highest work of separation less the cost of its two cuts, which is the potential's less what the bare slabs gain in DFT. Band edges are those of the unstrained bulk crystals in HSE06, plus any spin–orbit shift from r²SCAN in VASP, lined up by the atoms' potentials in each slab's middle, and followed to the interface along any field there.", "check_against_measurements": {"summary": "The barriers were compared with published measurements on 249 pairs, whatever face was measured and with a pair's two barriers related by its measured gap, and were 0.45 eV off for electrons and 0.53 for holes (root mean square), with the largest misses on wide gaps. Their differences between two substrates under one metal beat predicting none, though for electrons only narrowly without the gaps of over 5 eV, but those between two metals on one substrate didn't: they were 0.44 eV off against 0.38, though 70% of those measured at 0.2 eV or more had the right sign. The works were compared with those of 62 pairs, mostly from liquid drops on ceramics or glass and then raised by 28% (the median by which the solid metals' calculated surface energies exceed their liquids' measured surface tensions), and were 0.76 J/m² too high on average, most of all on nitrides, SiC and diamond, and their differences were worse than predicting none (1.04 against 0.54 J/m²). The dipole is unchecked. Where two metals' barriers were calculated to differ by 0.65 eV or more, the measured difference was typically a third of that, so a ranking of metals is the calculation's, and may not hold in real contacts. The 25 electron barriers that were calculated at 0.6 eV or less, with 1.5 eV or more for holes, were 0.5 eV too low on average. About a fifth of the library was added after this comparison: most of its magnets, ordered alloys and semimetals, every crystal of over 24 atoms, and those with Pr, Nd or a noble gas. Eleven electron barriers with those metals, seven of them Cr's, were then 0.77 eV off, or 0.43 without Cr on BN, which was 2.2 eV too low. Three more were stopped unfinished.", "properties": {"electron barrier": {"bar": "missed, with an error in a change of substrate of 0.63 eV, against a bar of 0.40 and 1.31 for predicting no change", "least_change_taken_as_resolved": "0.65 eV"}, "hole barrier": {"bar": "missed, with an error in a change of substrate of 0.80 eV, against a bar of 0.40 and 1.71 for predicting no change", "least_change_taken_as_resolved": "0.8 eV"}}, "failed": {"a barrier's change between two metals on one substrate": "an error of 0.44 eV, against a bar of 0.40 and 0.38 for predicting no change", "work of separation": "an error in a change of 1.04 J/m², against a bar of 0.45 and 0.54 for predicting no change"}}, "known_limit": "Against measurements of liquid metals on crystals with a gap, this method's works of separation did worse than predicting no change. They are those of ideal, clean faces, and can be many times the measured ones, above all on diamond, SiC and nitrides.", "warnings": ["Only those faces of Bi₂Al₄O₉ that have small cells were tried, so it may have one of lower energy.", "Nothing tests how far the two crystals would react in time, or whether this interface could be grown. Other faces, endings or oxygen contents can give very different values."], "caution": "Some of these results are doubtful; see the notes after them.", "substrate": {"formula": "Bi2Al4O9", "space_group": "Pbam", "lattice_lengths_A": [7.695, 8.102, 5.677], "face": "(001)", "cells_in_the_ending": 1, "outer_planes_before_relaxing": "Bi₂O₂, Al₂O₄ at 1.4 Å, Al₄O₆ at 2.8 Å (the cut goes through a plane of Bi₄O₄, and leaves it partly filled, with Bi₂O₂)", "on_the_relaxed_bare_face": "each element's outermost atom lies at a depth of 0.0 Å for O, 0.1 Å for Bi and 1.6 Å for Al", "hse06_gap_eV": 3.86, "r2scan_rvv10_gap_without_spin_orbit_coupling_eV": 3.17, "spin_orbit_coupling_included": true, "bare_ionisation_energy_eV": 5.95, "bare_electron_affinity_eV": 2.09}, "film": {"formula": "Th", "space_group": "Fm-3m", "lattice_lengths_A": [5.022, 5.022, 5.022], "face": "(100)", "cells_in_the_ending": 1, "outer_planes_before_relaxing": "Th, Th at 2.5 Å", "note": "The lattice lengths are the unstrained crystal's, and the bare levels the strained film's.", "bare_work_function_eV": 3.65}, "fit": "5 cells of Th(100) on 1 of Bi₂Al₄O₉(001), with [031] along [100], in 62.3 Å² and 145 atoms; the film is strained by +2.0% and −3.1% in the plane and +1.6% along its normal", "values": {"electron_barrier_eV": 0.99, "hole_barrier_eV": 2.87, "work_of_separation_J_per_m2": 3.67, "shortest_distance_across_A": 2.21, "interface_dipole_eV": 0.58}, "standard_errors": {}, "definitions": {"electron_barrier_eV": "The substrate's conduction edge less the Fermi level.", "hole_barrier_eV": "The Fermi level less the substrate's valence edge.", "work_of_separation_J_per_m2": "The energy to part the interface into two relaxed slabs, with the film still strained.", "shortest_distance_across_A": "The shortest distance between an atom of the substrate and one of the film.", "interface_dipole_eV": "How far joining raises the film's levels against the substrate's, from where a common vacuum level puts them."}, "search": ["the learned potential PET-MAD, with D3's dispersion, relaxed 32 placings, and has a work of separation of 3.48 J/m² for this one", "Bi₂Al₄O₉ ends, before relaxing and in one cell of its face, in Bi₂O₂, Al₂O₄ at 1.4 Å, Al₄O₆ at 2.8 Å (the cut goes through a plane of Bi₄O₄, and leaves it partly filled, with Bi₂O₂)"], "other_endings": [], "bonding": "shortest distance across 2.21 Å (Th–O, the film's atom first); contacts within 1.17 times their covalent radii and 0.7 Å of both atoms' shortest: Th–O 16.0 per nm² at 2.21–2.72 Å, Th–Bi 6.4 per nm² at 3.10–3.67 Å", "structure": {"cell_A": [[7.695, 0.0, 0.0], [0.0, 8.102, 0.0], [0.0, 0.0, 48.0]], "symbols": "Bi Bi O O O O O O Al Al Al Al Al Al O O O O O O Al Al O O O O Bi Bi Bi Bi O O O O O O O O Al Al Al Al Al Al O O O O O O Al Al O O O O Bi Bi Bi Bi O O O O O O O O Al Al Al Al Al Al O O O O O O Al Al O O O O Bi Bi Bi Bi O O O O O O O O Al Al Al Al Al Al O O O O O O Al Al O O O O Bi Bi O O Th Th Th Th Th Th Th Th Th Th Th Th Th Th Th Th Th Th Th Th Th Th Th Th Th", "substrate_atoms": 120, "positions_from_the_learned_potential_A": [[6.68, 5.65, 7.07], [4.87, 1.59, 7.07], [6.65, 7.71, 6.95], [4.89, 3.66, 6.95], [6.57, 1.71, 8.37], [0.59, 6.31, 8.34], [4.98, 5.76, 8.37], [3.26, 2.25, 8.34], [7.45, 0.03, 8.51], [4.09, 4.07, 8.51], [6.63, 2.75, 9.84], [1.17, 5.35, 9.73], [2.68, 1.3, 9.73], [4.91, 6.8, 9.84], [0.11, 4.0, 9.97], [3.73, 8.05, 9.98], [6.52, 7.49, 9.91], [1.0, 0.72, 9.64], [2.84, 4.77, 9.64], [5.02, 3.43, 9.91], [0.0, 0.01, 11.17], [3.84, 4.06, 11.17], [1.03, 6.47, 11.13], [6.77, 1.68, 11.25], [2.82, 2.42, 11.13], [4.78, 5.73, 11.25], [6.41, 5.39, 12.62], [1.28, 2.71, 12.62], [2.56, 6.76, 12.62], [5.13, 1.34, 12.62], [6.59, 7.55, 12.62], [1.1, 0.55, 12.62], [2.75, 4.61, 12.62], [4.95, 3.5, 12.62], [6.72, 1.67, 14.04], [0.97, 6.43, 14.04], [4.82, 5.72, 14.04], [2.87, 2.38, 14.04], [0.0, 0.0, 14.1], [3.85, 4.05, 14.1], [6.55, 2.74, 15.46], [1.14, 5.36, 15.46], [2.7, 1.31, 15.46], [4.99, 6.79, 15.46], [0.0, 4.05, 15.46], [3.85, 0.0, 15.46], [6.64, 7.4, 15.46], [1.06, 0.71, 15.46], [2.79, 4.76, 15.46], [4.91, 3.34, 15.46], [0.0, 0.0, 16.82], [3.85, 4.05, 16.82], [0.97, 6.43, 16.88], [6.72, 1.67, 16.88], [2.87, 2.38, 16.88], [4.82, 5.72, 16.88], [6.41, 5.39, 18.3], [1.28, 2.71, 18.3], [2.56, 6.76, 18.3], [5.13, 1.34, 18.3], [6.59, 7.55, 18.3], [1.1, 0.55, 18.3], [2.75, 4.61, 18.3], [4.95, 3.5, 18.3], [6.72, 1.67, 19.72], [0.97, 6.43, 19.72], [4.82, 5.72, 19.72], [2.87, 2.38, 19.72], [0.0, 0.0, 19.78], [3.85, 4.05, 19.78], [6.55, 2.74, 21.14], [1.14, 5.36, 21.14], [2.7, 1.31, 21.14], [4.99, 6.79, 21.14], [0.0, 4.05, 21.14], [3.85, 0.0, 21.14], [6.64, 7.4, 21.14], [1.06, 0.71, 21.14], [2.79, 4.76, 21.14], [4.91, 3.34, 21.14], [0.0, 0.0, 22.5], [3.85, 4.05, 22.5], [0.97, 6.43, 22.55], [6.72, 1.67, 22.55], [2.87, 2.38, 22.55], [4.82, 5.72, 22.55], [6.42, 5.36, 23.95], [1.28, 2.72, 23.96], [2.56, 6.77, 23.98], [5.13, 1.32, 23.98], [6.59, 7.54, 23.98], [1.09, 0.57, 23.97], [2.75, 4.62, 23.96], [4.96, 3.49, 23.97], [6.69, 1.64, 25.46], [0.95, 6.45, 25.4], [4.88, 5.66, 25.44], [2.88, 2.41, 25.38], [7.69, 0.0, 25.41], [3.85, 4.05, 25.39], [6.53, 2.7, 26.91], [1.04, 5.39, 26.83], [2.81, 1.33, 26.78], [5.03, 6.71, 26.87], [7.62, 4.06, 26.73], [3.91, 8.07, 26.61], [6.67, 7.38, 26.86], [1.15, 0.72, 26.75], [2.71, 4.81, 26.74], [4.85, 3.28, 26.84], [0.11, 0.1, 28.02], [3.73, 4.11, 27.99], [0.98, 6.5, 28.29], [6.75, 1.59, 28.36], [2.83, 2.45, 28.24], [4.87, 5.54, 28.3], [7.5, 4.05, 30.08], [4.11, 8.1, 29.54], [0.79, 0.49, 29.82], [3.06, 4.52, 29.77], [3.7, 8.08, 41.05], [2.93, 5.64, 38.71], [3.7, 8.06, 36.31], [2.71, 5.49, 33.89], [3.96, 8.08, 32.81], [5.24, 4.84, 41.05], [4.47, 2.4, 38.71], [5.24, 4.82, 36.31], [4.51, 2.82, 33.77], [4.93, 5.38, 30.69], [0.62, 6.46, 41.05], [7.55, 4.02, 38.71], [0.62, 6.44, 36.31], [7.65, 3.78, 33.51], [1.57, 6.51, 30.42], [2.16, 3.22, 41.05], [1.39, 0.78, 38.71], [2.16, 3.2, 36.31], [1.27, 0.91, 33.9], [2.36, 2.36, 30.41], [6.78, 1.6, 41.05], [6.01, 7.26, 38.71], [6.78, 1.58, 36.31], [6.58, 6.87, 33.7], [6.53, 1.28, 30.77]], "relaxed_positions_A": [[6.68, 5.65, 7.07], [4.87, 1.59, 7.07], [6.65, 7.71, 6.95], [4.89, 3.66, 6.95], [6.57, 1.71, 8.37], [0.59, 6.31, 8.34], [4.98, 5.76, 8.37], [3.26, 2.25, 8.34], [7.45, 0.03, 8.51], [4.09, 4.07, 8.51], [6.63, 2.75, 9.84], [1.17, 5.35, 9.73], [2.68, 1.3, 9.73], [4.91, 6.8, 9.84], [0.11, 4.0, 9.97], [3.73, 8.05, 9.98], [6.52, 7.49, 9.91], [1.0, 0.72, 9.64], [2.84, 4.77, 9.64], [5.02, 3.43, 9.91], [0.0, 0.01, 11.17], [3.84, 4.06, 11.17], [1.03, 6.47, 11.13], [6.77, 1.68, 11.25], [2.82, 2.42, 11.13], [4.78, 5.73, 11.25], [6.41, 5.39, 12.62], [1.28, 2.71, 12.62], [2.56, 6.76, 12.62], [5.13, 1.34, 12.62], [6.59, 7.55, 12.62], [1.1, 0.55, 12.62], [2.75, 4.61, 12.62], [4.95, 3.5, 12.62], [6.72, 1.67, 14.04], [0.97, 6.43, 14.04], [4.82, 5.72, 14.04], [2.87, 2.38, 14.04], [0.0, 0.0, 14.1], [3.85, 4.05, 14.1], [6.55, 2.74, 15.46], [1.14, 5.36, 15.46], [2.7, 1.31, 15.46], [4.99, 6.79, 15.46], [0.0, 4.05, 15.46], [3.85, 0.0, 15.46], [6.64, 7.4, 15.46], [1.06, 0.71, 15.46], [2.79, 4.76, 15.46], [4.91, 3.34, 15.46], [0.0, 0.0, 16.82], [3.85, 4.05, 16.82], [0.97, 6.43, 16.88], [6.72, 1.67, 16.88], [2.87, 2.38, 16.88], [4.82, 5.72, 16.88], [6.41, 5.39, 18.3], [1.28, 2.71, 18.3], [2.56, 6.76, 18.3], [5.13, 1.34, 18.3], [6.59, 7.55, 18.3], [1.1, 0.55, 18.3], [2.75, 4.61, 18.3], [4.95, 3.5, 18.3], [6.72, 1.67, 19.72], [0.97, 6.43, 19.72], [4.82, 5.72, 19.72], [2.87, 2.38, 19.72], [0.0, 0.0, 19.78], [3.85, 4.05, 19.78], [6.55, 2.74, 21.14], [1.14, 5.36, 21.14], [2.7, 1.31, 21.14], [4.99, 6.79, 21.14], [0.0, 4.05, 21.14], [3.85, 0.0, 21.14], [6.64, 7.4, 21.14], [1.06, 0.71, 21.14], [2.79, 4.76, 21.14], [4.91, 3.34, 21.14], [0.0, 0.0, 22.5], [3.85, 4.05, 22.5], [0.97, 6.43, 22.55], [6.72, 1.67, 22.55], [2.87, 2.38, 22.55], [4.82, 5.72, 22.55], [6.42, 5.37, 23.96], [1.27, 2.73, 23.96], [2.55, 6.78, 24.0], [5.13, 1.32, 23.99], [6.58, 7.54, 23.98], [1.09, 0.57, 23.97], [2.74, 4.62, 23.96], [4.96, 3.49, 23.96], [6.7, 1.65, 25.44], [0.94, 6.46, 25.41], [4.88, 5.66, 25.43], [2.85, 2.42, 25.38], [7.68, 0.01, 25.42], [3.84, 4.05, 25.38], [6.53, 2.74, 26.87], [1.03, 5.38, 26.82], [2.79, 1.32, 26.79], [5.02, 6.73, 26.85], [7.62, 4.07, 26.63], [3.88, 8.06, 26.51], [6.64, 7.45, 26.87], [1.14, 0.7, 26.76], [2.72, 4.82, 26.74], [4.83, 3.26, 26.79], [0.1, 0.1, 28.04], [3.7, 4.06, 27.97], [0.85, 6.41, 28.32], [6.8, 1.74, 28.36], [2.81, 2.44, 28.25], [4.98, 5.45, 28.24], [7.84, 4.21, 31.89], [4.21, 8.09, 29.56], [0.75, 0.47, 29.78], [3.05, 4.57, 29.71], [3.96, 7.68, 41.66], [3.2, 5.24, 39.32], [3.96, 7.66, 36.92], [2.85, 5.26, 34.14], [4.18, 7.85, 32.78], [5.5, 4.44, 41.66], [4.73, 2.0, 39.32], [5.5, 4.42, 36.92], [4.81, 2.49, 34.02], [5.18, 5.27, 30.45], [0.89, 6.06, 41.66], [7.81, 3.62, 39.32], [0.88, 6.04, 36.92], [7.86, 3.48, 34.9], [1.64, 6.53, 30.38], [2.42, 2.82, 41.66], [1.66, 0.38, 39.32], [2.42, 2.8, 36.92], [1.53, 0.55, 34.19], [2.51, 2.43, 30.46], [7.04, 1.2, 41.66], [6.27, 6.86, 39.32], [7.04, 1.18, 36.92], [6.63, 6.55, 34.1], [6.59, 1.54, 30.62]], "largest_force_eV_per_A": 0.067}, "notes_on_the_results": {"warnings": ["Bi₂Al₄O₉'s bare levels, and so the dipole, are those of its partly filled plane, and may be far from a real surface's. So may the line-up, where the crystals hardly bond.", "The joined cell has rearranged, moving an atom of Bi in Bi₂Al₄O₉ by 2.9 Å and an atom of Th in Th by 1.7 Å, and another search could end elsewhere.", "The crystals have begun to react or mix, and the values include that. These atoms have lost at least half of their shortest bonds to their own crystal, and are bonded to the other: 2 Bi of Bi₂Al₄O₉ (from O to Th) and 2 O of Bi₂Al₄O₉ (from Bi to Th).", "In the joined cell, through much of the slab of Th, some distances between neighbours have changed by about 0.5 Å beyond any strain, so it may no longer have the structure that is named."]}, "run_times": ["structure search with the learned potential PET-MAD and D3 (145 atoms): 585 s on 16 vCPUs (AMD EPYC).", "r²SCAN+rVV10 potentials and edges of a bulk crystal in our DFT code (30 atoms): 7 s on 16 vCPUs (AMD EPYC).", "HSE06 band edges of a bulk crystal in our DFT code (30 atoms): 16 s on 60 vCPUs (AMD EPYC).", "r²SCAN+rVV10 relaxation of a slab in our DFT code (145 atoms): 1,415 s on 16 vCPUs (Intel Xeon).", "r²SCAN+rVV10 single point of a slab in our DFT code, 2 runs (25 to 145 atoms): 142 to 831 s each on 16 vCPUs (Intel Xeon).", "r²SCAN+rVV10 relaxation of a slab in our DFT code (120 atoms): 119 s on 16 vCPUs (Intel Xeon).", "r²SCAN+rVV10 single point of a slab in our DFT code (120 atoms): 81 s on 16 vCPUs (Intel Xeon).", "r²SCAN+rVV10 relaxation of a slab in our DFT code (25 atoms): 151 s on 16 vCPUs (Intel Xeon)."]}